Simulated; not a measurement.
{"material": "Fm-3m ThN(100) on F-43m AlAs(100)", "family": "metals on semiconductors and insulators", "design": {"substrate": "AlAs", "film": "ThN", "fit": 1}, "method": "One abrupt interface between two stoichiometric slabs in vacuum, at 0 K, with the film strained to the substrate. Indices are on the axes of each space group's standard setting. Each crystal was relaxed beforehand in r²SCAN+rVV10 in VASP. The learned potential PET-MAD ranked its faces and endings, and with D3 chose the arrangement, and but for magnetic metals and some other magnets set the film's thinning and inner displacements and each slab's far face, which DFT holds as they are. r²SCAN+rVV10 in our DFT code (PAW, 480 eV, dipole correction) relaxed up to 6 Å on each side of the interface, and the same atoms of each slab alone, for up to three pairs of endings. The values are those of the pair with the highest work of separation less the cost of its two cuts, which is the potential's less what the bare slabs gain in DFT. Band edges are those of the unstrained bulk crystals in HSE06, plus any spin–orbit shift from r²SCAN in VASP, lined up by the atoms' potentials in each slab's middle, and followed to the interface along any field there.", "check_against_measurements": {"summary": "The barriers were compared with published measurements on 249 pairs, whatever face was measured and with a pair's two barriers related by its measured gap, and were 0.45 eV off for electrons and 0.53 for holes (root mean square), with the largest misses on wide gaps. Their differences between two substrates under one metal beat predicting none, though for electrons only narrowly without the gaps of over 5 eV, but those between two metals on one substrate didn't: they were 0.44 eV off against 0.38, though 70% of those measured at 0.2 eV or more had the right sign. The works were compared with those of 62 pairs, mostly from liquid drops on ceramics or glass and then raised by 28% (the median by which the solid metals' calculated surface energies exceed their liquids' measured surface tensions), and were 0.76 J/m² too high on average, most of all on nitrides, SiC and diamond, and their differences were worse than predicting none (1.04 against 0.54 J/m²). The dipole is unchecked. Where two metals' barriers were calculated to differ by 0.65 eV or more, the measured difference was typically a third of that, so a ranking of metals is the calculation's, and may not hold in real contacts. The 25 electron barriers that were calculated at 0.6 eV or less, with 1.5 eV or more for holes, were 0.5 eV too low on average. About a fifth of the library was added after this comparison: most of its magnets, ordered alloys and semimetals, every crystal of over 24 atoms, and those with Pr, Nd or a noble gas. Eleven electron barriers with those metals, seven of them Cr's, were then 0.77 eV off, or 0.43 without Cr on BN, which was 2.2 eV too low. Three more were stopped unfinished.", "properties": {"electron barrier": {"bar": "missed, with an error in a change of substrate of 0.63 eV, against a bar of 0.40 and 1.31 for predicting no change", "least_change_taken_as_resolved": "0.65 eV"}, "hole barrier": {"bar": "missed, with an error in a change of substrate of 0.80 eV, against a bar of 0.40 and 1.71 for predicting no change", "least_change_taken_as_resolved": "0.8 eV"}}, "failed": {"a barrier's change between two metals on one substrate": "an error of 0.44 eV, against a bar of 0.40 and 0.38 for predicting no change", "work of separation": "an error in a change of 1.04 J/m², against a bar of 0.45 and 0.54 for predicting no change"}}, "known_limit": "Against measurements of liquid metals on crystals with a gap, this method's works of separation did worse than predicting no change. They are those of ideal, clean faces, and can be many times the measured ones, above all on diamond, SiC and nitrides. Our DFT code often warns that a k-mesh, which is shifted off Γ, lacks the crystal's symmetry. For 107 bulk crystals with that warning, the HSE06 gaps were within 0.1 eV of VASP's. Its effect on the slabs is untested.", "warnings": ["Nothing tests how far the two crystals would react in time, or whether this interface could be grown. Other faces, endings or oxygen contents can give very different values."], "caution": "Some of these results are doubtful; see the notes after them.", "substrate": {"formula": "AlAs", "space_group": "F-43m", "lattice_lengths_A": [5.667, 5.667, 5.667], "face": "(100)", "cells_in_the_ending": 2, "outer_planes_before_relaxing": "Al, As₂ at 1.4 Å, Al₂ at 2.8 Å", "on_the_relaxed_bare_face": "each element's outermost atom lies at a depth of 0.0 Å for As and 0.0 Å for Al", "hse06_gap_eV": 1.98, "r2scan_rvv10_gap_without_spin_orbit_coupling_eV": 1.76, "spin_orbit_coupling_included": true, "bare_ionisation_energy_eV": 5.67, "bare_electron_affinity_eV": 3.69}, "film": {"formula": "ThN", "space_group": "Fm-3m", "lattice_lengths_A": [5.16, 5.16, 5.16], "face": "(100)", "cells_in_the_ending": 1, "outer_planes_before_relaxing": "ThN, ThN at 2.6 Å", "on_the_relaxed_bare_face": "each element's outermost atom lies at a depth of 0.0 Å for N and 0.0 Å for Th", "note": "The lattice lengths are the unstrained crystal's, and the bare levels the strained film's.", "bare_work_function_eV": 2.47}, "fit": "5 cells of ThN(100) on 4 of AlAs(100), with [031] along [01-1], in 64.2 Å² and 106 atoms; the film is strained by −1.8% and −1.8% in the plane and +1.5% along its normal", "values": {"electron_barrier_eV": 0.79, "hole_barrier_eV": 1.19, "work_of_separation_J_per_m2": 1.74, "shortest_distance_across_A": 1.97, "interface_dipole_eV": -2.02}, "standard_errors": {}, "definitions": {"electron_barrier_eV": "The substrate's conduction edge less the Fermi level.", "hole_barrier_eV": "The Fermi level less the substrate's valence edge.", "work_of_separation_J_per_m2": "The energy to part the interface into two relaxed slabs, with the film still strained.", "shortest_distance_across_A": "The shortest distance between an atom of the substrate and one of the film.", "interface_dipole_eV": "How far joining raises the film's levels against the substrate's, from where a common vacuum level puts them."}, "search": ["the learned potential PET-MAD, with D3's dispersion, relaxed 32 placings of 2 pairs of endings, and has a work of separation of 1.62 J/m² for this one", "AlAs(100) is made neutral by a partly filled outer plane, and ends, before relaxing and in 2 cells of its face, in Al, As₂ at 1.4 Å, Al₂ at 2.8 Å", "ThN ends, before relaxing and in one cell of its face, in ThN, ThN at 2.6 Å"], "other_endings": ["in the same DFT with AlAs ending in As, Al₂ at 1.4 Å, As₂ at 2.8 Å, which ranks 0.30 J/m² behind: electron barrier 1.03 eV, hole barrier 0.95 eV, dipole −3.25 eV and work of separation 1.76 J/m², with a bare ionisation energy of 6.67 eV for AlAs and Th–As nearest across (its joined cell's furthest atom, of N, moved 0.41 Å; less sure, for a field in a slab, states deep in a bare slab's gap and an unsettled relaxation)"], "bonding": "shortest distance across 1.97 Å (N–Al, the film's atom first); contacts within 1.17 times their covalent radii and 0.7 Å of both atoms' shortest: N–Al 1.6 per nm² at 1.97 Å, Th–As 10.9 per nm² at 2.97–3.35 Å, Th–Al 3.1 per nm² at 3.27–3.73 Å", "structure": {"cell_A": [[0.0, 8.015, 0.0], [-8.015, 0.0, 0.0], [0.0, 0.0, 44.8]], "symbols": "Al As As Al Al As As Al Al As As Al Al As As Al Al As As Al Al As As Al Al As As Al Al As As Al Al As As Al Al As As Al Al As As Al Al As As Al Al As As Al Al As As Al Th N Th N Th N Th N Th N Th N Th N Th N Th N Th N Th N Th N Th N Th N Th N Th N Th N Th N Th N Th N Th N Th N Th N Th N Th N", "substrate_atoms": 56, "positions_from_the_learned_potential_A": [[-2.0, 6.01, 7.47], [-2.0, 3.73, 7.29], [-6.01, 4.29, 7.29], [-4.01, 4.01, 8.76], [-0.0, 4.0, 8.76], [-0.02, 6.01, 10.21], [-8.0, 2.0, 10.21], [-2.0, 6.01, 11.62], [-2.0, 2.0, 11.62], [-2.0, 4.01, 13.04], [-6.01, 4.01, 13.04], [-0.0, 0.0, 14.46], [0.0, 4.01, 14.46], [-0.0, 6.01, 15.87], [0.0, 2.0, 15.87], [-2.0, 6.01, 17.29], [-2.0, 2.0, 17.29], [-2.0, 4.01, 18.71], [-6.01, 4.01, 18.71], [-8.01, 7.94, 20.1], [-0.0, 3.93, 20.1], [-0.09, 5.91, 21.54], [-7.89, 1.91, 21.5], [-5.92, 2.04, 22.98], [-6.12, 6.0, 22.94], [-3.04, 4.79, 24.72], [-6.27, 4.03, 24.46], [-0.78, 3.84, 24.46], [-6.01, 2.01, 7.47], [-6.01, 7.74, 7.29], [-2.0, 0.29, 7.29], [-8.01, 8.01, 8.76], [-4.01, 8.01, 8.76], [-4.02, 2.0, 10.21], [-3.99, 6.01, 10.21], [-6.01, 2.0, 11.62], [-6.01, 6.01, 11.62], [-6.01, 0.0, 13.04], [-2.0, 0.0, 13.04], [-4.01, 4.01, 14.46], [-4.01, 0.0, 14.46], [-4.01, 2.0, 15.87], [-4.01, 6.01, 15.87], [-6.01, 2.0, 17.29], [-6.01, 6.01, 17.29], [-6.01, 0.0, 18.71], [-2.0, 0.0, 18.71], [-4.0, 4.03, 20.12], [-4.02, 0.09, 20.11], [-3.9, 2.08, 21.61], [-4.13, 6.08, 21.46], [-2.16, 6.2, 22.87], [-1.82, 2.03, 22.99], [-6.04, 7.99, 24.36], [-1.69, 0.04, 24.43], [-3.82, 7.2, 25.2], [-7.63, 3.23, 37.51], [-5.23, 2.44, 37.43], [-5.23, 2.43, 34.95], [-7.64, 3.24, 35.1], [-7.64, 3.24, 32.42], [-5.24, 2.44, 32.42], [-5.19, 2.43, 29.88], [-7.63, 3.23, 29.81], [-7.54, 3.24, 27.29], [-5.09, 2.4, 27.45], [-4.43, 4.83, 37.51], [-2.02, 4.04, 37.43], [-2.03, 4.03, 34.95], [-4.43, 4.84, 35.1], [-4.43, 4.84, 32.42], [-2.03, 4.04, 32.42], [-2.03, 4.04, 29.89], [-4.44, 4.86, 29.75], [-4.53, 4.77, 27.21], [-2.0, 3.99, 27.58], [-6.03, 0.02, 37.51], [-3.63, 7.25, 37.43], [-3.63, 7.24, 34.95], [-6.03, 0.03, 35.1], [-6.04, 0.03, 32.42], [-3.63, 7.25, 32.42], [-3.61, 7.24, 29.83], [-6.03, 0.04, 29.83], [-6.08, 0.08, 27.31], [-3.67, 7.31, 27.17], [-2.82, 1.63, 37.51], [-0.42, 0.84, 37.43], [-0.42, 0.83, 34.95], [-2.83, 1.64, 35.1], [-2.83, 1.64, 32.42], [-0.43, 0.83, 32.42], [-0.46, 0.82, 29.88], [-2.81, 1.62, 29.67], [-2.68, 1.72, 27.03], [-0.42, 0.86, 27.49], [-1.22, 6.44, 37.51], [-6.83, 5.65, 37.43], [-6.84, 5.64, 34.95], [-1.22, 6.44, 35.1], [-1.23, 6.44, 32.42], [-6.84, 5.64, 32.42], [-6.86, 5.64, 29.9], [-1.25, 6.44, 29.69], [-1.22, 6.32, 27.04], [-6.87, 5.73, 27.48]], "relaxed_positions_A": [[-2.0, 6.01, 7.47], [-2.0, 3.73, 7.29], [-6.01, 4.29, 7.29], [-4.01, 4.01, 8.76], [-0.0, 4.0, 8.76], [-0.02, 6.01, 10.21], [-8.0, 2.0, 10.21], [-2.0, 6.01, 11.62], [-2.0, 2.0, 11.62], [-2.0, 4.01, 13.04], [-6.01, 4.01, 13.04], [0.0, 0.0, 14.46], [0.0, 4.01, 14.46], [0.0, 6.01, 15.87], [0.0, 2.0, 15.87], [-2.0, 6.01, 17.29], [-2.0, 2.0, 17.29], [-2.0, 4.01, 18.71], [-6.01, 4.01, 18.71], [-8.01, 7.96, 20.11], [0.0, 3.95, 20.13], [-0.08, 5.95, 21.57], [-7.89, 1.92, 21.52], [-5.93, 2.03, 23.04], [-6.09, 5.99, 23.0], [-2.97, 4.83, 24.75], [-6.23, 4.03, 24.52], [-0.73, 3.92, 24.38], [-6.01, 2.01, 7.47], [-6.01, 7.74, 7.29], [-2.0, 0.29, 7.29], [-8.01, 8.01, 8.76], [-4.01, 8.01, 8.76], [-4.02, 2.0, 10.21], [-3.99, 6.01, 10.21], [-6.01, 2.0, 11.62], [-6.01, 6.01, 11.62], [-6.01, 0.0, 13.04], [-2.0, 0.0, 13.04], [-4.01, 4.01, 14.46], [-4.01, 0.0, 14.46], [-4.01, 2.0, 15.87], [-4.01, 6.01, 15.87], [-6.01, 2.0, 17.29], [-6.01, 6.01, 17.29], [-6.01, 0.0, 18.71], [-2.0, 0.0, 18.71], [-4.0, 4.03, 20.13], [-4.02, 0.09, 20.13], [-3.91, 2.07, 21.63], [-4.13, 6.07, 21.48], [-2.15, 6.25, 22.89], [-1.83, 2.06, 23.01], [-6.01, 7.98, 24.41], [-1.67, 0.09, 24.46], [-3.79, 7.22, 25.26], [-7.64, 3.2, 37.66], [-5.24, 2.41, 37.58], [-5.24, 2.4, 35.1], [-7.65, 3.21, 35.24], [-7.65, 3.21, 32.57], [-5.25, 2.41, 32.57], [-5.22, 2.41, 29.99], [-7.65, 3.2, 29.89], [-7.57, 3.23, 27.35], [-5.13, 2.36, 27.53], [-4.44, 4.81, 37.66], [-2.03, 4.02, 37.58], [-2.04, 4.01, 35.1], [-4.44, 4.81, 35.24], [-4.44, 4.81, 32.57], [-2.04, 4.01, 32.57], [-2.03, 4.03, 29.99], [-4.44, 4.82, 29.88], [-4.5, 4.77, 27.29], [-2.01, 3.96, 27.65], [-6.04, -0.0, 37.66], [-3.64, 7.22, 37.58], [-3.64, 7.21, 35.1], [-6.04, 0.01, 35.24], [-6.05, 0.01, 32.57], [-3.64, 7.22, 32.57], [-3.65, 7.21, 29.91], [-6.05, 0.02, 29.93], [-6.09, 0.03, 27.38], [-3.69, 7.3, 27.22], [-2.83, 1.6, 37.66], [-0.43, 0.81, 37.58], [-0.43, 0.8, 35.1], [-2.84, 1.61, 35.24], [-2.84, 1.61, 32.57], [-0.44, 0.81, 32.57], [-0.46, 0.8, 30.0], [-2.84, 1.6, 29.76], [-2.75, 1.7, 27.16], [-0.42, 0.85, 27.6], [-1.23, 6.41, 37.66], [-6.84, 5.62, 37.58], [-6.84, 5.61, 35.1], [-1.23, 6.42, 35.24], [-1.24, 6.42, 32.57], [-6.85, 5.62, 32.57], [-6.85, 5.62, 30.0], [-1.25, 6.42, 29.78], [-1.23, 6.34, 27.17], [-6.92, 5.64, 27.56]], "largest_force_eV_per_A": 0.036}, "notes_on_the_results": {"warnings": ["AlAs's bare levels, and so the dipole, are those of its partly filled plane, and may be far from a real surface's. So may the line-up, where the crystals hardly bond.", "The joined cell has rearranged, moving an atom of Al in AlAs by 1.6 Å, and another search could end elsewhere.", "Alone, the slab of AlAs has rearranged, moving an atom of Al by 1.3 Å. Its bare levels are that slab's, and the work is measured against it."]}, "run_times": ["structure search with the learned potential PET-MAD and D3 (106 atoms): 200 s on 16 vCPUs (AMD EPYC).", "r²SCAN+rVV10 potentials and edges of a bulk crystal in our DFT code (2 atoms): 4 s on 16 vCPUs (AMD EPYC).", "HSE06 band edges of a bulk crystal in our DFT code (2 atoms): 6 s on 16 vCPUs (AMD EPYC).", "r²SCAN+rVV10 relaxation of a slab in our DFT code, 5 runs (50 to 106 atoms): 345 to 4,601 s each on 16 vCPUs (AMD EPYC, Intel Xeon).", "r²SCAN+rVV10 single point of a slab in our DFT code, 3 runs (50 to 106 atoms): 117 to 1,031 s each on 16 vCPUs (AMD EPYC, Intel Xeon).", "r²SCAN+rVV10 relaxation of a slab in our DFT code, 2 runs (56 atoms): 71 to 88 s each on 16 vCPUs (Intel Xeon).", "r²SCAN+rVV10 single point of a slab in our DFT code, 2 runs (56 atoms): 39 to 54 s each on 16 vCPUs (AMD EPYC)."]}